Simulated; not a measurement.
{"property": "local vibrational modes of a defect", "host": "wurtzite GaN", "formula": "GaN", "defect": "B on a site of Ga paired with Mg on a site of Ga", "symbol": "B_Ga–Mg_Ga", "charge": "-1", "space_group_of_the_host": "P6_3mc", "series": ["Local modes of B on a site of Ga paired with another defect, in wurtzite GaN", "Local modes of B_Ga–Mg_Ga in wurtzite GaN, by charge", "Local modes of B_Ga–Mg_Ga(-1) across hosts"], "method": "Every value is calculated by DFT, and not measured, in the plane-wave PAW program VASP 6.6.1, and is in the meta-GGA r²SCAN unless it's under another method's name. The cell has 72 sites, on the lattice of r²SCAN in our DFT code, with one mean-value k-point, a cutoff of 500 eV and the PAW files B_GW, Ga_d_GW, Mg and N_GW_new. Its charge has a uniform background, and its forces no correction for that. Each run began with a rough one in PBEsol, from neutral atoms, whose mismatch in charge can set off a BRMIX warning there. The form and spin that it starts from were the lowest at this charge in HSE06, in a search of many sites, shapes and spins in our DFT code, on an earlier build, in which this charge is stable for some Fermi levels. That leaves out states whose carrier spreads into the host's bands. Such a search misses a lower form in about 4% of cases. r²SCAN relaxed that start, and moved the light atom (B#1) by ±0.02 Å along three axes. The other force constants began as the perfect supercell's in r²SCAN, with guessed springs for new bonds. Those that a local mode needs were then calculated, by further moves along it, until at least 95% of it lay along calculated moves. That analysis is by our own code. To compare methods, the screened hybrid HSE06 and the GGAs PBEsol and RPBE were each set to relax the defect in that cell, and to move it there along the highest of those modes, up to three (only the highest of a degenerate set), allowing for a small change in their shape. All keep that one lattice. Each method's own would change its values. There is no dispersion term, spin–orbit coupling, temperature or zero-point expansion of the lattice.", "lab_check": "For modes of heavier atoms, r²SCAN passed a check against 45 measured lines in semiconductors, with none in an oxide. It found no mode for one. Its harmonic values of the rest were 2.0% off on average and 9% at worst, and its changes between defects in one host were 8% off, with the right sign in 269 of the 270 that were over 3%. HSE06 was about 2% off, and PBEsol and RPBE 3 to 4% too low. Over both H and heavier atoms, 45 isotope shifts were 4.6% off. Most of the measured lines were read in abstracts, reviews and tables, and no mode in a gap of the host's bands was among them.", "known_error": "In 95 defects in oxides, nitrides and other crystals with wide gaps, a cell of about twice this size changed local modes by 0.5% on average and 2.6% at most, but for one that relaxed otherwise. A 2×2×2 k-mesh changed those of about 120 defects by 0.2% on average and 3% at most. Harder PAW files at 950 eV changed 115 defects' modes by 0.5% on average and 7% at most. Moving every atom changed three defects' by at most 0.2%. A mode near a band's edge can count as local in one cell and not in another, and one can be missed if it's weakly localised, above all in a gap, or if it lies mostly on a displaced neighbour. Under 1,000 cm⁻¹ HSE06's values, which come from its forces, are now and then rough. ", "definitions": "A local mode here lies outside the perfect crystal's phonon bands (over 1% above their top, or in a gap and 2.5% clear of them), and has at least 30% of its kinetic energy on the light atoms and their neighbours. The defect's other atoms may have modes of their own, which are given apart, and only where they were calculated and lie over 2% above the bands. The point group is that of the atoms within about 3 Å of the defect, to 0.05 Å. Modes that it makes degenerate are given as one, at their mean, since the cell's shape and its k-points can split them, and can lower the point group too. Wavenumbers are harmonic unless they're called anharmonic, and are for each element's commonest isotope. Whether a mode shows in infrared absorption or Raman scattering isn't calculated. A light atom's force constants and own wavenumbers are with every other atom held, along its three principal axes, and aren't lines of a spectrum. Its quartiles are those of the wavenumbers among which its kinetic energy along that axis is shared once all atoms move. Inside the host's bands these are rough, since they rest mostly on the perfect crystal's force constants, and are no sharp lines. A small v is a vacancy.", "structure_in_r²SCAN": {"shape": "One B lies on a 4-fold site of Ga, with 4 N at 1.59 to 1.70 Å. One Mg lies on a 4-fold site of Ga, with 4 N at 2.03 to 2.09 Å. Those two atoms are 3.12 Å apart.", "point_group": "C1", "atoms_Å": {"B#1": "0.000 0.000 0.000", "N#2": "-0.037 1.496 -0.544", "N#3": "-1.342 -0.837 -0.528", "N#4": "1.388 -0.801 -0.533", "N#5": "0.024 -0.013 1.705", "Mg#6": "1.596 2.686 0.005", "N#7": "0.033 -0.023 -3.255", "N#8": "1.632 2.749 2.044"}, "largest_force_left_eV/Å": 0.009}, "electrons_in_r²SCAN": {"net_spin_μB": 0, "least_gap_within_one_spin_at_the_k_point_eV": 3.51, "energies_of_other_net_spins_above_it_unrelaxed_eV": {"2 μB": 3.47}}, "top_of_the_host's_phonon_bands_in_r²SCAN": "742 cm⁻¹, from the force constants of a perfect cell of 156 sites. Those lack the long-range field of the longest longitudinal optical waves, which may lie higher, or in a gap. Without that field a gap among the optical bands can also close, and a mode in it then isn't listed.", "local_modes": [{"r²SCAN_wavenumber_cm⁻¹": 804, "degeneracy": 1, "lies": "8% above the host's phonon bands", "shares_of_its_kinetic_energy": {"B#1": 0.5, "N#2": 0.16, "N#5": 0.06, "N#3": 0.06, "N#4": 0.06}, "moves_for_a_longest_of_1": {"B#1": "-0.02 -0.95 0.31", "N#2": "-0.02 0.47 -0.18", "N#3": "-0.16 0.19 -0.16", "N#4": "0.17 0.18 -0.17", "N#5": "0.00 0.29 0.12", "N#7": "0.00 0.11 0.01", "N#8": "-0.04 0.02 -0.05"}, "changes_of_bonds_with_those_moves": {"B#1–N#2": 1.5, "B#1–N#3": -0.3, "B#1–N#4": -0.23, "B#1–N#5": -0.21}, "direction_of_B#1's_move": "72° from the c axis", "isotopes_in_r²SCAN": [{"change": "¹⁰B in place of ¹¹B at B#1", "wavenumber_cm⁻¹": 825, "shift_cm⁻¹": 20.9}, {"change": "¹⁵N in place of ¹⁴N at N#2", "wavenumber_cm⁻¹": 801, "shift_cm⁻¹": -3.8}], "by_method_cm⁻¹": {"r²SCAN": 804, "HSE06": 821, "PBEsol": 799, "RPBE": 808, "r²SCAN on a shifted 2×2×2 k-mesh": 809}, "methods'_range_as_%_of_their_mean": 2.8}, {"r²SCAN_wavenumber_cm⁻¹": 763, "degeneracy": 1, "lies": "3% above the host's phonon bands, but so near them that the longest longitudinal optical waves, which the cell lacks, may reach it", "shares_of_its_kinetic_energy": {"B#1": 0.28, "N#2": 0.19, "N#3": 0.12, "N#7": 0.07, "N#5": 0.05, "N#4": 0.05}, "moves_for_a_longest_of_1": {"B#1": "-0.57 0.26 0.78", "N#2": "0.39 -0.27 -0.57", "N#3": "0.32 -0.12 -0.48", "N#4": "-0.14 0.17 -0.30", "N#5": "0.33 -0.17 0.09", "N#7": "0.11 -0.03 0.45", "N#8": "0.18 0.11 -0.01"}, "changes_of_bonds_with_those_moves": {"B#1–N#3": -0.12, "B#1–N#4": 0.73, "B#1–N#5": -0.68}, "direction_of_B#1's_move": "39° from the c axis", "isotopes_in_r²SCAN": [{"change": "¹⁰B in place of ¹¹B at B#1", "wavenumber_cm⁻¹": 774, "shift_cm⁻¹": 11.2}], "by_method_cm⁻¹": {"r²SCAN": 763, "HSE06": 773, "PBEsol": 743, "RPBE": 752, "r²SCAN on a shifted 2×2×2 k-mesh": 762}, "methods'_range_as_%_of_their_mean": 4.0}, {"r²SCAN_wavenumber_cm⁻¹": 752, "degeneracy": 1, "lies": "1% above the host's phonon bands, but so near them that the longest longitudinal optical waves, which the cell lacks, may reach it", "shares_of_its_kinetic_energy": {"B#1": 0.26, "N#5": 0.12, "N#4": 0.1, "N#8": 0.09, "N#2": 0.07, "N#7": 0.03}, "moves_for_a_longest_of_1": {"B#1": "0.83 0.25 0.49", "N#2": "-0.36 -0.03 -0.28", "N#3": "-0.11 0.08 -0.15", "N#4": "-0.21 -0.27 -0.41", "N#5": "-0.56 -0.18 0.13", "N#7": "-0.20 -0.08 0.19", "N#8": "0.11 0.50 0.08"}, "changes_of_bonds_with_those_moves": {"B#1–N#3": 1.04, "B#1–N#4": -0.33, "B#1–N#5": -0.38}, "direction_of_B#1's_move": "61° from the c axis", "isotopes_in_r²SCAN": [{"change": "¹⁰B in place of ¹¹B at B#1", "wavenumber_cm⁻¹": 762, "shift_cm⁻¹": 10.8}], "by_method_cm⁻¹": {"r²SCAN": 752, "HSE06": 763, "PBEsol": 734, "RPBE": 743, "r²SCAN on a shifted 2×2×2 k-mesh": 751}, "methods'_range_as_%_of_their_mean": 3.9}, {"r²SCAN_wavenumber_cm⁻¹": 524, "degeneracy": 1, "lies": "in the gap between the host's phonon bands, from 342 to 538 cm⁻¹", "shares_of_its_kinetic_energy": {"N#3": 0.2, "N#2": 0.17, "N#4": 0.16, "B#1": 0.13, "N#5": 0.06, "Mg#6": 0.03}, "moves_for_a_longest_of_1": {"B#1": "0.84 -0.04 0.35", "N#2": "0.77 0.21 0.46", "N#3": "-0.86 -0.09 -0.50", "N#4": "-0.82 0.13 0.26", "N#5": "0.14 -0.35 -0.36", "Mg#6": "-0.19 -0.19 -0.08", "N#7": "0.06 0.06 -0.03", "N#8": "0.00 -0.06 0.04"}, "changes_of_bonds_with_those_moves": {"B#1–N#2": 0.2, "B#1–N#3": 1.67, "B#1–N#4": -1.42, "B#1–N#5": -0.72}, "isotopes_in_r²SCAN": [{"change": "¹⁰B in place of ¹¹B at B#1", "no_value": "It then mixes with other modes, or no longer counts as local."}]}, {"r²SCAN_wavenumber_cm⁻¹": 503, "degeneracy": 1, "lies": "in the gap between the host's phonon bands, from 342 to 538 cm⁻¹", "shares_of_its_kinetic_energy": {"N#5": 0.35, "B#1": 0.27, "N#4": 0.17, "N#3": 0.02}, "moves_for_a_longest_of_1": {"B#1": "0.32 -0.25 -0.91", "N#2": "0.10 -0.05 -0.18", "N#3": "0.23 0.05 -0.06", "N#4": "-0.65 0.28 0.09", "N#5": "0.14 0.03 0.99"}, "changes_of_bonds_with_those_moves": {"B#1–N#3": -0.35, "B#1–N#4": -1.36, "B#1–N#5": 1.89}, "direction_of_B#1's_move": "24° from the c axis", "isotopes_in_r²SCAN": [{"change": "¹⁰B in place of ¹¹B at B#1", "wavenumber_cm⁻¹": 510, "shift_cm⁻¹": 6.8}]}, {"r²SCAN_wavenumber_cm⁻¹": 468, "degeneracy": 1, "lies": "in the gap between the host's phonon bands, from 342 to 538 cm⁻¹", "shares_of_its_kinetic_energy": {"B#1": 0.2, "N#2": 0.2, "N#4": 0.14, "N#5": 0.12, "N#3": 0.11, "Mg#6": 0.03}, "moves_for_a_longest_of_1": {"B#1": "0.24 -0.91 0.33", "N#2": "0.17 -0.79 0.34", "N#3": "0.14 -0.61 0.20", "N#4": "0.25 -0.66 0.19", "N#5": "0.16 -0.59 0.32", "Mg#6": "0.18 0.19 0.02", "N#7": "0.01 -0.04 0.04", "N#8": "-0.01 -0.03 0.05"}, "changes_of_bonds_with_those_moves": {"B#1–N#2": 0.11}, "direction_of_B#1's_move": "71° from the c axis", "isotopes_in_r²SCAN": [{"change": "¹⁰B in place of ¹¹B at B#1", "wavenumber_cm⁻¹": 472, "shift_cm⁻¹": 4.1}]}, {"r²SCAN_wavenumber_cm⁻¹": 461, "degeneracy": 1, "lies": "in the gap between the host's phonon bands, from 342 to 538 cm⁻¹", "shares_of_its_kinetic_energy": {"B#1": 0.24, "N#4": 0.17, "N#3": 0.13, "N#5": 0.13, "N#2": 0.11}, "moves_for_a_longest_of_1": {"B#1": "-0.77 0.08 0.63", "N#2": "-0.45 -0.02 0.39", "N#3": "-0.54 0.03 0.36", "N#4": "-0.61 0.06 0.41", "N#5": "-0.41 0.08 0.49", "Mg#6": "0.15 0.11 0.04", "N#7": "-0.03 0.01 0.08"}, "changes_of_bonds_with_those_moves": {"B#1–N#4": 0.21, "B#1–N#5": -0.13}, "direction_of_B#1's_move": "51° from the c axis", "isotopes_in_r²SCAN": [{"change": "¹⁰B in place of ¹¹B at B#1", "wavenumber_cm⁻¹": 466, "shift_cm⁻¹": 4.5}]}, {"r²SCAN_wavenumber_cm⁻¹": 455, "degeneracy": 1, "lies": "in the gap between the host's phonon bands, from 342 to 538 cm⁻¹", "shares_of_its_kinetic_energy": {"B#1": 0.22, "N#3": 0.16, "N#4": 0.13, "N#2": 0.12, "N#5": 0.12, "Mg#6": 0.09}, "moves_for_a_longest_of_1": {"B#1": "-0.55 -0.38 -0.74", "N#2": "-0.38 -0.28 -0.45", "N#3": "-0.50 -0.27 -0.49", "N#4": "-0.45 -0.25 -0.44", "N#5": "-0.28 -0.25 -0.53", "Mg#6": "0.32 0.24 0.13", "N#7": "-0.01 -0.01 -0.08"}, "changes_of_bonds_with_those_moves": {"B#1–N#3": -0.18, "B#1–N#5": 0.22}, "direction_of_B#1's_move": "42° from the c axis", "isotopes_in_r²SCAN": [{"change": "¹⁰B in place of ¹¹B at B#1", "wavenumber_cm⁻¹": 459, "shift_cm⁻¹": 4.2}]}], "light_atoms_in_r²SCAN": [{"atom": "B#1", "neighbours_Å": {"N#2": 1.593, "N#3": 1.668, "N#4": 1.689, "N#5": 1.705}, "principal_axes": [{"axis": "-0.04 -0.96 0.28", "force_constant_eV/Å²": 19.0, "own_wavenumber_cm⁻¹": 685, "quartiles_cm⁻¹": [470, 800, 800]}, {"axis": "-1.00 0.04 0.00", "force_constant_eV/Å²": 14.4, "own_wavenumber_cm⁻¹": 597, "quartiles_cm⁻¹": [460, 530, 750]}, {"axis": "0.01 0.28 0.96", "force_constant_eV/Å²": 13.7, "own_wavenumber_cm⁻¹": 583, "quartiles_cm⁻¹": [460, 500, 750]}]}], "bonds_by_method_Å": {"B#1–N#2": {"r²SCAN": 1.593, "HSE06": 1.596, "PBEsol": 1.596, "RPBE": 1.594, "r²SCAN on a shifted 2×2×2 k-mesh": 1.589}}, "host_crystal": {"primitive_cell_Å": ["3.1839 0.0000 0.0000", "-1.5920 2.7574 0.0000", "0.0000 0.0000 5.1846"], "supercell_matrices": {"72 sites": [[-2, 1, 1], [2, -1, 1], [3, 3, 1]]}}, "run_times": ["r²SCAN relaxation, force constants and local modes, in VASP, in the small cell (72 atoms): 4,590 s on 16 vCPUs (AMD EPYC).", "HSE06 relaxation and displacements, in VASP, in the small cell (72 atoms): 2,544 s on 32 vCPUs (AMD EPYC).", "PBEsol relaxation and displacements, in VASP, in the small cell (72 atoms): 653 s on 16 vCPUs (AMD EPYC).", "RPBE relaxation and displacements, in VASP, in the small cell (72 atoms): 684 s on 16 vCPUs (AMD EPYC).", "r²SCAN relaxation and displacements, in VASP, in the small cell, on a 2×2×2 k-mesh (72 atoms): 2,533 s on 16 vCPUs (AMD EPYC).", "r²SCAN single point at another spin, in VASP, in the small cell (72 atoms): 344 s on 16 vCPUs (AMD EPYC)."]}